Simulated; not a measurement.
{"formula": "Li2PtPoO6", "space_group": "Pnn2", "property": "orbital make-up of the electronic states", "method": {"name": "r²SCAN, with Löwdin's projections of the states", "program": "our DFT code", "known_error": "In our tests on 61 crystals, our DFT code and VASP agreed within 0.05 eV on a centre and 1 point on a share nine times in ten, but another choice of orbitals often changes a share by 10 to 60% of itself, and typically moves a centre by 0.1 eV, or by 0.3 for an early metal's d and 0.7 for a metal's p."}, "notes": ["Our DFT code projects the states on free atoms' orbitals, made orthogonal by Löwdin's method, and our own script averages over energy, so counts and shares are approximate.", "A shell's centre is the mean energy of the middle 80% of its filled states, over all its element's atoms, and its marks are the means around their 10% and 90% points. Its count includes its share of the bonds, so a formally empty shell has one too.", "What a shell has below the lowest energy that is counted, as in the 2s bands of N, O and F, is left out, so its count can be short.", "Energies are from the valence-band top, and states are counted down to −12 eV. A shell may have gaps between its marks, so its centre is a mean and needn't be a level. Weight in a distant band can pull a mark far out, and the centre too.", "The shares of the highest filled and the lowest empty state are means over any states that are degenerate with them. Those within 0.3 eV can differ, since a flatter band nearby can outweigh that state.", "The rest of the states lies in shells that aren't named, such as most elements' outer s, or in no orbital, as between the atoms. Most metals' empty p shells aren't projected on, so their neighbours' counts and shares take in part of that weight.", "These states are calculated without spin–orbit coupling, which would split Po 6p and Pt 5d.", "The remaining notes are on the crystal's structure and ground state.", "Nearly all the compounds of Po from which the hull is built are copies of like elements' compounds, so a missing competing phase is likelier than usual."], "caution": "The crystal's structure or ground state is in some doubt; see the notes after the results.", "values": {"filled_shells": {"Pt 5d": {"electrons_per_atom": 7.5, "centre_eV": -3.95, "lower_mark_eV": -6.7, "upper_mark_eV": -0.4}, "Po 6p": {"electrons_per_atom": 1.4, "centre_eV": -5.47, "lower_mark_eV": -7.0, "upper_mark_eV": -2.5}, "O 2p": {"electrons_per_atom": 5.0, "centre_eV": -3.2, "lower_mark_eV": -6.3, "upper_mark_eV": -1.0}}, "shares_within_0.3_eV_of_the_valence_band_top_percent": {"O 2p": 62, "Pt 5d": 35, "Po 6p": 1, "the rest": 3}, "shares_within_0.3_eV_of_the_conduction_band_bottom_percent": {"O 2p": 63, "Pt 5d": 8, "Po 6p": 1, "the rest": 28}, "shares_of_the_highest_filled_state_percent": {"O 2p": 64, "Pt 5d": 34, "Po 6p": 1, "the rest": 2}, "shares_of_the_lowest_empty_state_percent": {"O 2p": 60, "Pt 5d": 7, "Po 6p": 1, "the rest": 32}}, "structure": {"cell": {"a": 4.884, "b": 5.322, "c": 8.599}, "sites": [["Li", "2a", 0, 0, 0], ["Li", "2b", 0, 0.5, 0.3954], ["Pt", "2a", 0, 0, 0.6024], ["Po", "2b", 0, 0.5, 0.79], ["O", "4c", 0.2073, 0.32, 0.6051], ["O", "4c", 0.2138, 0.8381, 0.7704], ["O", "4c", 0.2379, 0.8234, 0.4447]], "relaxed_in": "r²SCAN", "starting_structure": "a guess, made by putting other elements into another crystal's structure, with its cell estimated from like compounds, by learned potentials and a fit to DFT's volumes"}, "ground_state": {"method": "r²SCAN", "program": "our DFT code", "energy_above_hull_meV_per_atom": 14, "magnetic_order": "none"}, "notes_on_the_results": {"notes": ["The remaining notes are on the crystal's structure and ground state.", "In our tests on compounds of Rh, Ir, Pd, Pt or Au with oxygen or a halogen, so narrow a gap in r²SCAN was typically 45 to 65% narrower than HSE06's, which may itself be too wide."]}, "run_times": {"this_property": ["Our DFT code, r²SCAN single point with density of states (20 atoms, 144 k-points, 924-point k-mesh for the density of states): 65 s on 16 vCPUs (Intel Xeon)."]}}